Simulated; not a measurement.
{"material": "F-43m BP(110) on Cmc2₁ Bi₂SiO₅(110)", "family": "junctions of semiconductors and insulators", "design": {"substrate": "Bi2SiO5", "film": "BP", "fit": 1}, "method": "One abrupt interface between two stoichiometric slabs in vacuum, at 0 K, with the film strained to the substrate. Indices are on the axes of each space group's standard setting. Each crystal was relaxed beforehand in r²SCAN+rVV10 in VASP. The learned potential PET-MAD ranked its faces and endings, and with D3 chose the arrangement, and but for magnetic metals and some other magnets set the film's thinning and inner displacements and each slab's far face, which DFT holds as they are. r²SCAN+rVV10 in our DFT code (PAW, 480 eV, dipole correction) relaxed up to 6 Å on each side of the interface, and the same atoms of each slab alone, for up to three pairs of endings. The values are those of the pair with the highest work of separation less the cost of its two cuts, which is the potential's less what the bare slabs gain in DFT. Band edges are those of the unstrained bulk crystals in HSE06, plus any spin–orbit shift, lined up by the atoms' potentials in each slab's middle, and followed to the interface along any field there. The spin–orbit shifts of Bi₂SiO₅ are HSE06's own, on that build. They're how far the whole zone's edges move, against the mean potential, when the coupling is turned on.", "check_against_measurements": {"summary": "The valence offsets were compared with published measurements on 103 pairs, whatever face was measured, and the conduction offsets on 40, many of them derived from measured gaps. They were 0.91 and 0.93 eV off (root mean square). Half of the valence offsets were within 0.38 eV, but 19 missed by over 1 eV, and the worst by 3.9 eV. Sorted afterwards, those with a face that is said to be made neutral by a partly filled plane, or with a warning of a field, did no better than predicting no change, and those with a gap of over 6 eV were about 1.2 eV off. The work and the dipole are unchecked. About a fifth of the library was added after this comparison: most of its magnets, ordered alloys and semimetals, every crystal of over 24 atoms, and those with Pr, Nd or a noble gas.", "properties": {"valence offset": {"bar": "missed, with a mean error in a change of 0.92 eV, against a bar of 0.35 and 1.76 for predicting no change", "least_change_taken_as_resolved": "0.95 eV"}, "conduction offset": {"bar": "missed, with a mean error in a change of 0.70 eV, against a bar of 0.35 and 1.42 for predicting no change", "least_change_taken_as_resolved": "0.95 eV"}}}, "known_limit": "Our DFT code often warns that a k-mesh, which is shifted off Γ, lacks the crystal's symmetry. For 107 bulk crystals with that warning, the HSE06 gaps were within 0.1 eV of VASP's. Its effect on the slabs is untested.", "warnings": ["Nothing tests how far the two crystals would react in time, or whether this interface could be grown. Other faces, endings or oxygen contents can give very different values."], "caution": "Some of these results are doubtful; see the notes after them.", "substrate": {"formula": "Bi2SiO5", "space_group": "Cmc2_1", "lattice_lengths_A": [15.134, 5.467, 5.31], "face": "(110)", "cells_in_the_ending": 1, "outer_planes_before_relaxing": "BiO, O₃ at 1.0 Å, Si at 1.4 Å, Bi at 1.7 Å", "on_the_relaxed_bare_face": "each element's outermost atom lies at a depth of 0.0 Å for Bi, 0.5 Å for O and 1.8 Å for Si", "hse06_gap_eV": 3.65, "r2scan_rvv10_gap_without_spin_orbit_coupling_eV": 3.26, "spin_orbit_coupling_included": true, "bare_ionisation_energy_eV": 5.96, "bare_electron_affinity_eV": 2.31}, "film": {"formula": "BP", "space_group": "F-43m", "lattice_lengths_A": [4.527, 4.527, 4.527], "face": "(110)", "cells_in_the_ending": 1, "outer_planes_before_relaxing": "BP, BP at 1.6 Å", "on_the_relaxed_bare_face": "each element's outermost atom lies at a depth of 0.0 Å for P and 0.5 Å for B", "note": "The lattice lengths are the unstrained crystal's, and the bare levels the strained film's.", "hse06_gap_eV": 1.95, "r2scan_rvv10_gap_without_spin_orbit_coupling_eV": 1.38, "spin_orbit_coupling_included": false, "bare_ionisation_energy_eV": 6.03, "bare_electron_affinity_eV": 4.09}, "fit": "3 cells of BP(110) on 1 of Bi₂SiO₅(110), with [1-1-2] along [001], in 42.7 Å² and 148 atoms; the film is strained by +2.6% and −4.2% in the plane and +0.6% along its normal", "values": {"valence_offset_eV": 1.34, "conduction_offset_eV": -0.36, "work_of_separation_J_per_m2": 0.84, "shortest_distance_across_A": 1.43, "interface_dipole_eV": 1.41, "alignment": "straddling (type I), with the lower conduction edge in BP and the higher valence edge in BP"}, "standard_errors": {}, "definitions": {"valence_offset_eV": "The film's valence edge less the substrate's.", "conduction_offset_eV": "The film's conduction edge less the substrate's.", "work_of_separation_J_per_m2": "The energy to part the interface into two relaxed slabs, with the film still strained.", "shortest_distance_across_A": "The shortest distance between an atom of the substrate and one of the film.", "interface_dipole_eV": "How far joining raises the film's levels against the substrate's, from where a common vacuum level puts them."}, "search": ["the learned potential PET-MAD, with D3's dispersion, relaxed 32 placings, and has a work of separation of 0.97 J/m² for this one", "Bi₂SiO₅ ends, before relaxing and in one cell of its face, in BiO, O₃ at 1.0 Å, Si at 1.4 Å, Bi at 1.7 Å", "BP ends, before relaxing and in one cell of its face, in BP, BP at 1.6 Å"], "other_endings": [], "bonding": "shortest distance across 1.43 Å (B–O, the film's atom first); contacts within 1.17 times their covalent radii and 0.7 Å of both atoms' shortest: B–O 2.3 per nm² at 1.43 Å, B–Bi 2.3 per nm² at 2.47 Å, P–Bi 2.3 per nm² at 2.87 Å", "structure": {"cell_A": [[5.31, 0.0, 0.0], [0.0, 8.046, 0.0], [0.0, 0.0, 56.0]], "symbols": "Bi O O O O Si Bi O O Bi Si O O O O Bi Bi O O O O Si Bi O O Bi Si O O O O Bi Bi O O O O Si Bi O O Bi Si O O O O Bi Bi O O O O Si Bi O O Bi Si O O O O Bi B P B P B P B P B P B P B P B P B P B P B P B P B P B P B P B P B P B P B P B P B P B P B P B P B P B P B P B P B P B P B P B P B P B P B P B P B P B P B P B P B P B P", "substrate_atoms": 64, "positions_from_the_learned_potential_A": [[4.85, 4.35, 6.58], [3.32, 5.76, 7.07], [3.7, 2.76, 7.17], [0.66, 3.65, 8.18], [3.2, 0.24, 8.2], [3.05, 6.72, 8.35], [5.04, 1.54, 8.37], [1.51, 6.43, 8.91], [4.14, 6.16, 9.47], [2.44, 3.78, 9.69], [0.35, 6.21, 10.08], [0.7, 4.8, 10.76], [4.1, 2.15, 10.18], [1.43, 2.04, 10.37], [0.42, 7.44, 11.1], [2.65, 0.34, 11.25], [5.3, 2.79, 11.93], [3.05, 3.94, 12.0], [4.11, 1.1, 12.81], [1.45, 1.06, 12.91], [3.05, 6.56, 12.94], [2.94, 4.98, 13.23], [0.02, 7.51, 13.56], [1.52, 4.69, 14.03], [4.18, 4.6, 14.27], [2.68, 1.78, 14.73], [0.28, 4.31, 15.07], [0.39, 2.73, 15.35], [4.11, 0.18, 15.39], [1.45, 0.14, 15.49], [0.39, 5.34, 16.3], [2.68, 6.47, 16.43], [0.02, 0.96, 17.01], [3.05, 2.09, 17.14], [4.11, 7.29, 17.95], [1.45, 7.25, 18.05], [3.05, 4.7, 18.09], [2.94, 3.12, 18.37], [0.02, 5.65, 18.71], [1.52, 2.83, 19.17], [4.18, 2.74, 19.41], [2.68, 7.97, 19.88], [0.28, 2.45, 20.21], [0.39, 0.87, 20.5], [4.11, 6.37, 20.53], [1.45, 6.33, 20.63], [0.4, 3.52, 21.39], [2.67, 4.57, 21.51], [0.03, 7.08, 22.25], [2.94, 0.05, 22.69], [4.06, 5.41, 23.08], [1.44, 5.37, 23.1], [3.02, 2.77, 23.08], [2.93, 1.3, 23.69], [5.31, 3.76, 23.89], [1.58, 1.28, 24.69], [4.22, 1.21, 24.79], [2.63, 6.02, 24.85], [0.28, 0.49, 25.37], [0.3, 7.01, 24.95], [4.03, 4.44, 25.61], [1.46, 4.32, 25.51], [0.46, 0.8, 26.96], [2.79, 3.02, 26.57], [0.44, 6.57, 48.94], [4.11, 5.76, 49.42], [3.34, 6.47, 47.67], [1.56, 5.76, 47.64], [0.68, 6.47, 46.02], [4.2, 5.78, 46.04], [3.34, 6.47, 44.42], [1.55, 5.78, 44.42], [0.68, 6.47, 42.81], [4.2, 5.78, 42.81], [3.34, 6.47, 41.2], [1.55, 5.78, 41.2], [0.68, 6.47, 39.59], [4.2, 5.78, 39.59], [3.34, 6.47, 37.98], [1.55, 5.78, 37.98], [0.68, 6.47, 36.37], [4.2, 5.78, 36.37], [3.34, 6.47, 34.76], [1.55, 5.78, 34.76], [0.69, 6.47, 33.15], [4.21, 5.78, 33.16], [3.35, 6.47, 31.55], [1.55, 5.78, 31.54], [0.7, 6.49, 29.92], [4.23, 5.75, 29.93], [3.12, 6.58, 28.62], [1.48, 5.76, 28.23], [2.21, 1.21, 48.94], [0.57, 0.4, 49.42], [5.11, 1.11, 47.67], [3.33, 0.4, 47.64], [2.45, 1.11, 46.02], [0.66, 0.42, 46.04], [5.11, 1.1, 44.42], [3.32, 0.41, 44.42], [2.45, 1.1, 42.81], [0.66, 0.41, 42.81], [5.11, 1.1, 41.2], [3.32, 0.41, 41.2], [2.45, 1.1, 39.59], [0.66, 0.41, 39.59], [5.11, 1.1, 37.98], [3.32, 0.41, 37.98], [2.45, 1.1, 36.37], [0.66, 0.41, 36.37], [5.11, 1.1, 34.76], [3.32, 0.41, 34.76], [2.46, 1.1, 33.15], [0.66, 0.41, 33.14], [5.11, 1.11, 31.52], [3.32, 0.42, 31.54], [2.46, 1.11, 29.93], [0.67, 0.42, 29.89], [5.13, 1.08, 28.22], [3.3, 0.39, 28.31], [3.98, 3.89, 48.94], [2.34, 3.08, 49.42], [1.57, 3.79, 47.67], [5.1, 3.08, 47.64], [4.22, 3.79, 46.02], [2.43, 3.1, 46.04], [1.57, 3.78, 44.42], [5.09, 3.09, 44.42], [4.22, 3.78, 42.81], [2.43, 3.09, 42.81], [1.57, 3.78, 41.2], [5.09, 3.09, 41.2], [4.22, 3.78, 39.59], [2.43, 3.09, 39.59], [1.57, 3.78, 37.98], [5.09, 3.09, 37.98], [4.22, 3.78, 36.37], [2.43, 3.09, 36.37], [1.57, 3.78, 34.76], [5.09, 3.09, 34.76], [4.22, 3.79, 33.17], [2.44, 3.09, 33.17], [1.56, 3.79, 31.57], [5.09, 3.1, 31.57], [4.22, 3.78, 29.97], [2.43, 3.1, 29.96], [1.46, 3.87, 28.5], [5.06, 3.08, 28.37]], "relaxed_positions_A": [[4.85, 4.35, 6.58], [3.32, 5.76, 7.07], [3.7, 2.76, 7.17], [0.66, 3.65, 8.18], [3.2, 0.24, 8.2], [3.05, 6.72, 8.35], [5.04, 1.54, 8.37], [1.51, 6.43, 8.91], [4.14, 6.16, 9.47], [2.44, 3.78, 9.69], [0.35, 6.21, 10.08], [0.7, 4.8, 10.76], [4.1, 2.15, 10.18], [1.43, 2.04, 10.37], [0.42, 7.44, 11.1], [2.65, 0.34, 11.25], [5.3, 2.79, 11.93], [3.05, 3.94, 12.0], [4.11, 1.1, 12.81], [1.45, 1.06, 12.91], [3.05, 6.56, 12.94], [2.94, 4.98, 13.23], [0.02, 7.51, 13.56], [1.52, 4.69, 14.03], [4.18, 4.6, 14.27], [2.68, 1.78, 14.73], [0.28, 4.31, 15.07], [0.39, 2.73, 15.35], [4.11, 0.18, 15.39], [1.45, 0.14, 15.49], [0.39, 5.34, 16.3], [2.68, 6.47, 16.43], [0.02, 0.96, 17.01], [3.05, 2.09, 17.14], [4.11, 7.29, 17.95], [1.45, 7.25, 18.05], [3.05, 4.7, 18.09], [2.94, 3.12, 18.37], [0.02, 5.65, 18.71], [1.52, 2.83, 19.17], [4.18, 2.74, 19.41], [2.68, 7.97, 19.88], [0.28, 2.45, 20.21], [0.39, 0.87, 20.5], [4.11, 6.37, 20.53], [1.45, 6.33, 20.63], [0.4, 3.53, 21.39], [2.69, 4.59, 21.48], [0.04, 7.09, 22.25], [2.94, 0.03, 22.77], [4.07, 5.4, 23.08], [1.45, 5.37, 23.08], [3.03, 2.76, 23.08], [2.94, 1.3, 23.73], [5.33, 3.73, 23.85], [1.6, 1.31, 24.75], [4.23, 1.24, 24.84], [2.64, 6.0, 24.82], [0.3, 0.5, 25.4], [0.32, 7.04, 24.93], [4.02, 4.38, 25.59], [1.46, 4.3, 25.49], [0.47, 0.8, 27.0], [2.77, 3.06, 26.63], [0.43, 6.58, 48.98], [4.1, 5.77, 49.46], [3.33, 6.48, 47.71], [1.55, 5.77, 47.68], [0.67, 6.48, 46.06], [4.19, 5.79, 46.08], [3.33, 6.48, 44.47], [1.54, 5.78, 44.46], [0.67, 6.48, 42.86], [4.19, 5.78, 42.85], [3.33, 6.48, 41.25], [1.54, 5.78, 41.24], [0.67, 6.48, 39.64], [4.19, 5.78, 39.63], [3.33, 6.48, 38.02], [1.54, 5.78, 38.02], [0.67, 6.48, 36.41], [4.19, 5.78, 36.41], [3.33, 6.48, 34.8], [1.54, 5.78, 34.8], [0.68, 6.48, 33.19], [4.2, 5.78, 33.2], [3.33, 6.48, 31.59], [1.54, 5.79, 31.57], [0.7, 6.5, 29.96], [4.21, 5.77, 29.96], [3.06, 6.59, 28.66], [1.43, 5.79, 28.17], [2.2, 1.22, 48.98], [0.56, 0.41, 49.46], [5.1, 1.12, 47.71], [3.32, 0.41, 47.68], [2.44, 1.12, 46.06], [0.65, 0.42, 46.08], [5.1, 1.11, 44.47], [3.31, 0.42, 44.46], [2.44, 1.11, 42.86], [0.65, 0.42, 42.85], [5.1, 1.11, 41.25], [3.31, 0.42, 41.24], [2.44, 1.11, 39.64], [0.65, 0.42, 39.63], [5.1, 1.11, 38.02], [3.31, 0.42, 38.02], [2.44, 1.11, 36.41], [0.65, 0.42, 36.41], [5.1, 1.11, 34.8], [3.31, 0.42, 34.8], [2.44, 1.11, 33.19], [0.65, 0.42, 33.18], [5.1, 1.11, 31.55], [3.31, 0.42, 31.57], [2.44, 1.12, 29.95], [0.65, 0.41, 29.93], [5.14, 1.09, 28.24], [3.29, 0.41, 28.33], [3.97, 3.9, 48.98], [2.33, 3.09, 49.46], [1.56, 3.8, 47.71], [5.09, 3.09, 47.68], [4.21, 3.8, 46.06], [2.42, 3.11, 46.08], [1.56, 3.79, 44.47], [5.08, 3.1, 44.46], [4.21, 3.79, 42.86], [2.42, 3.1, 42.85], [1.56, 3.79, 41.25], [5.08, 3.1, 41.24], [4.21, 3.79, 39.64], [2.42, 3.1, 39.63], [1.56, 3.79, 38.02], [5.08, 3.1, 38.02], [4.21, 3.79, 36.41], [2.42, 3.1, 36.41], [1.56, 3.79, 34.8], [5.08, 3.1, 34.8], [4.21, 3.79, 33.2], [2.42, 3.1, 33.2], [1.55, 3.8, 31.61], [5.07, 3.1, 31.59], [4.2, 3.8, 29.99], [2.4, 3.11, 30.0], [1.44, 3.89, 28.54], [5.04, 3.07, 28.38]], "largest_force_eV_per_A": 0.046}, "notes_on_the_results": {"warnings": ["Alone, the slab of BP has states deep in its gap, as a face that isn't fully reconstructed does. Its bare levels, the dipole and the work may therefore be far from a real surface's, and so may the line-up where the crystals hardly bond.", "The joined cell has next to no gap in r²SCAN, so the offsets depend on how the states there are filled.", "The comparison with measurements had no search of the whole zone, and took every spin–orbit shift from r²SCAN, so it doesn't test how the edges of Bi₂SiO₅ are found here."]}, "run_times": ["structure search with the learned potential PET-MAD and D3 (148 atoms): 793 s on 16 vCPUs (AMD EPYC).", "r²SCAN+rVV10 potentials and edges of a bulk crystal in our DFT code, 2 runs (2 to 16 atoms): 6 s each on 16 vCPUs (AMD EPYC, Intel Xeon).", "HSE06 band edges of a bulk crystal in our DFT code, 2 runs (2 to 16 atoms): 7 to 21 s each on 16 vCPUs (AMD EPYC, Intel Xeon).", "r²SCAN+rVV10 relaxation of a slab in our DFT code, 3 runs (64 to 148 atoms): 46 to 532 s each on 16 vCPUs (AMD EPYC, Intel Xeon).", "r²SCAN+rVV10 single point of a slab in our DFT code, 3 runs (64 to 148 atoms): 31 to 134 s each on 16 vCPUs (AMD EPYC, Intel Xeon).", "HSE06 band edges of Bi₂SiO₅, at listed points and over the zone, in our DFT code (16 atoms): 19 s on 16 vCPUs (AMD EPYC).", "HSE06 band edges of Bi₂SiO₅ over the zone, without and with spin–orbit coupling, each started from r²SCAN, in our DFT code (16 atoms): 125 s on 16 vCPUs (Intel Xeon).", "HSE06 band edges of BP, at listed points and over the zone, in our DFT code (2 atoms): 7 s on 16 vCPUs (AMD EPYC)."]}